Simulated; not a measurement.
{"formula": "GdCrOSe2", "space_group": "C2/m", "property": "Bader charges", "method": {"name": "r²SCAN, with Bader's analysis of the density", "program": "our DFT code", "known_error": "In our tests on over 100 crystals, our DFT code's and VASP's mean charges of an element differed by 0.01 e in the median, and by about 0.3 e at most, in perchlorates, where our DFT code's match a calculation with all the electrons."}, "notes": ["Sites are numbered by element in the order of the structure's list, and are given only where an element's atoms differ by 0.05 e or more.", "A Bader charge is not an oxidation state: in a salt it's usually smaller, and in an alloy it also counts how the atoms share the space.", "Our own script averages the atoms' charges, and gives any maximum of the density on a bond between two like atoms of a non-metal or metalloid to those atoms.", "Electrons between the atoms, as in an electride, count as an atom's unless the density has a maximum there.", "The remaining notes are on the crystal's structure and ground state.", "r²SCAN can give a metal moments that are too large, or that the real one lacks, and can choose the wrong order."], "caution": "The crystal's structure or ground state is in some doubt; see the notes after the results.", "values": {"mean_charges_e": {"Gd": 2.03, "Cr": 1.35, "O": -1.34, "Se": -1.01}, "charges_of_unlike_sites_e": {"Cr1": 1.22, "Cr2": 1.47}, "mean_basin_volumes_Å3": {"Gd": 15.7, "Cr": 10.1, "O": 12.3, "Se": 25.7}}, "structure": {"cell": {"a": 11.612, "b": 3.782, "c": 8.149, "beta": 91.19}, "sites": [["Gd", "4i", 0.2278, 0, 0.3087], ["Cr", "2a", 0, 0, 0], ["Cr", "2d", 0, 0.5, 0.5], ["O", "4i", 0.3334, 0, 0.5581], ["Se", "4i", 0.05, 0, 0.7004], ["Se", "4i", 0.3573, 0, 0.9681]], "relaxed_in": "r²SCAN", "starting_structure": "a guess, made by putting other elements into another crystal's structure, and relaxing or resizing it with learned potentials"}, "ground_state": {"method": "r²SCAN", "program": "our DFT code", "energy_above_hull_meV_per_atom": 9, "magnetic_order": "antiferromagnetic"}, "notes_on_the_results": {"notes": ["The remaining notes are on the crystal's structure and ground state.", "The ground state's bands, in r²SCAN, touch or overlap only slightly, and that functional can close a real gap."]}, "run_times": {"this_property": ["Our DFT code, r²SCAN single point with Bader charges (20 atoms, 270 k-points, spin-polarised): 81 s on 16 vCPUs (Intel Xeon)."]}}